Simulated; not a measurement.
{"formula": "K3Mg2PaO6", "space_group": "C2/m", "property": "effective masses", "method": {"name": "r²SCAN without spin–orbit coupling or phonons, as the bare bands' conductivity masses, averaged over each edge's carriers at 300 K", "program": "The DFT code and BoltzTraP2 26.3.1"}, "notes": ["A carrier's mass is the harmonic mean over directions.", "The distance to the next band is the least at one k-point, among the states within 0.1 eV of the edge.", "A density-of-states mass gives the effective density of states at 300 K, and can lie under the conductivity mass where a band isn't parabolic.", "Values are capped at 50 mₑ. A heavier mass is only rough, and the interpolation's noise can make it far too light.", "In reality an actinide's 5f bands are much changed by spin–orbit coupling and by correlation, which are left out, so the figures for any edge that is made of them are only a rough guide.", "Coordinates of k are in the reciprocal axes of the conventional cell.", "The remaining notes are on the crystal's structure and ground state.", "Few compounds of Pa have been made, so a missing competing phase is likelier than usual.", "Where empty 5f levels set the gap, that in r²SCAN can be far narrower than a hybrid functional's, and we haven't tested it against measurement.", "With spin–orbit coupling a gap in r²SCAN is usually too narrow, so it needn't be nearer the real one than the gap without."], "caution": "Some of these results are doubtful; see the notes after them.", "values": {"electron_mass_mₑ": 29, "electron_masses_by_direction_mₑ": {"at 19° from the normal to the ab plane": 12, "at 19° from a": "over 50", "along b": "over 50"}, "electron_density_of_states_mass_mₑ": 23, "effective_density_of_conduction_states_at_300_K_per_cm3": 2.9e+21, "conduction_bottom_at": "zone-boundary point k = (0, 0, 0.5)", "distance_to_the_next_conduction_band_eV": 0.57, "hole_mass_mₑ": 2.2, "hole_masses_by_direction_mₑ": {"along b": 1.5, "at 3° from a": 1.8, "at 3° from the normal to the ab plane": 8.0}, "hole_density_of_states_mass_mₑ": 3.2, "effective_density_of_valence_states_at_300_K_per_cm3": 1.4e+20, "valence_top_at": "zone-boundary point k = (0, 1, 0)", "distance_to_the_next_valence_band_eV": 0.22}, "structure": {"cell": {"a": 5.656, "b": 9.821, "c": 6.419, "beta": 106.8}, "sites": [["K", "2a", 0, 0, 0], ["K", "4g", 0, 0.3245, 0], ["Mg", "4h", 0, 0.1666, 0.5], ["Pa", "2d", 0, 0.5, 0.5], ["O", "4i", 0.2276, 0, 0.6836], ["O", "8j", 0.2274, 0.3334, 0.6808]], "relaxed_in": "r²SCAN", "starting_structure": "a guess, made by putting other elements into a structure that a learned potential had relaxed, and scaling its cell"}, "ground_state": {"method": "r²SCAN", "program": "dft", "energy_above_hull_meV_per_atom": 86, "magnetic_order": "none"}, "notes_on_the_results": {"notes": ["Electrons, whose edge lies at the zone-boundary point k = (0, 0, 0.5): 12.1 mₑ at 19° from the normal to the ab plane, 56 at 19° from a and 390 along b, with a harmonic mean of 29.1. Their density-of-states mass, with all bands and valleys, is 23.5 mₑ. At the edge's own wavevector, the next band lies 0.75 eV higher. Among the states within 0.1 eV of the edge, that vertical distance falls to about 0.57 eV.", "HSE06 puts the conduction bottom at zone-boundary point k = (0, 1, 0.5), so the electrons' masses may differ from these."], "on_the_method": {"known_error": "We have no test on bands as narrow as its electrons', whose masses depend strongly on the functional, and whose real carriers often hop as small polarons."}}, "run_times": {"this_property": ["r²SCAN single point with band energies, 4 runs (12 atoms, 4×4×4 k-mesh): from 9 s (bands at 109 k-points) to 19 s (bands at 320 k-points) on 16 vCPUs (Intel Xeon), summing to 56 s.", "r²SCAN single point with band energies (12 atoms, 4×4×4 k-mesh, bands at 87 k-points): 20 s on 4 vCPUs (Intel Xeon).", "BoltzTraP2, band interpolation and Boltzmann transport (12 atoms, 4 bands, 461 irreducible k-points): 13 s on 4 vCPUs (Intel Xeon).", "Together these used 17 vCPU-minutes."]}}